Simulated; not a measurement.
{"series": "Adsorption of AlCl3 on hydroxylated Al₂O₃", "what_changes": "its form and face", "about": "These values are gathered from the members' own records, and the series may have further members that aren't given here. A pair of members is compared in the methods that have both. The methods disagree on it if two put it in opposite orders, each by more than any stated margin, and it's otherwise too close to tell if one is within that margin. Signs are counted likewise. A percentage is null where the mean size is within the margin. Agreement between methods doesn't show that they're right.", "quantities": [{"quantity": "adsorption energy, in eV", "methods_and_checks": ["Plane-wave PAW DFT, with one adsorbate in a periodic slab's cell. A learned potential proposed the poses, r²SCAN+rVV10 relaxed the best, and the other functionals took its lowest structure, which they relaxed again on metals and left as it was elsewhere, so another form may be lower in them. Each value is for the lowest structure found in which the adsorbate stays whole, counted from the clean slab and the free adsorbate, and is negative for binding. A member that reacted in every start, or in effect in its lowest structure, is missing. Reactions weren't searched for and no barrier was calculated, so a member with no remark on a lower product may be only metastable too. Members can also differ in their cell, as each one's coverage shows, and unlike surfaces in their slab's thickness and in how fully they're ended."], "members": [{"member": "hydroxylated α-Al₂O₃(0001), with 15.3 bridging OH per nm²", "note": "0.7 per nm²; Al bonded to the surface's O at 2.01 Å, hydrogen-bonded; counted from the monomer, though its vapour can be largely dimers; its class is unchecked against measurements", "r²SCAN+rVV10": -2.99, "rev-vdW-DF2": -2.7, "RPBE-D3": -2.48, "HSE06-D3": -3.2, "ωB97M-V": -2.98}, {"member": "hydroxylated α-Al₂O₃(1-102), with 4.1 terminal OH and 4.1 bridging OH per nm²", "note": "0.8 per nm²; Al bonded to the surface's O at 1.84 Å, hydrogen-bonded, with 1 Al–Cl bond much stretched, with 1 O–H bond of the slab opened; counted from a metastable form of the clean slab; counted from the monomer, though its vapour can be largely dimers; its class is unchecked against measurements; its own record has a doubt", "r²SCAN+rVV10": -3.47, "rev-vdW-DF2": -2.99, "RPBE-D3": -2.83, "HSE06-D3": -3.66, "ωB97M-V": -3.5}, {"member": "amorphous Al₂O₃ with 7.2 OH per nm²", "note": "0.9 per nm²; Al bonded to the surface's O at 1.80 Å, hydrogen-bonded, with 1 O–H bond of the slab opened, reaching below the outermost atoms; counted from a metastable form of the clean slab; counted from the monomer, though its vapour can be largely dimers; its class is unchecked against measurements", "r²SCAN+rVV10": -2.77, "rev-vdW-DF2": -2.41, "RPBE-D3": -2.32, "HSE06-D3": -2.86, "ωB97M-V": -2.8}], "agreement": {"margin": 0.05, "all methods": {"on_each_member's_sign": {"agree": 3, "disagree": 0}, "on_each_pair's_order": {"agree": 3, "disagree": 0}}, "rev-vdW-DF2 against r²SCAN+rVV10": {"on_each_member's_sign": {"agree": 3, "disagree": 0}, "on_each_pair's_order": {"agree": 3, "disagree": 0}, "mean_difference": 0.377, "mean_absolute_difference_as_percent_of_the_mean_size": 12.2, "mean_absolute_difference_in_changes_between_members_as_percent_of_their_mean_size": 27.1}, "RPBE-D3 against r²SCAN+rVV10": {"on_each_member's_sign": {"agree": 3, "disagree": 0}, "on_each_pair's_order": {"agree": 3, "disagree": 0}, "mean_difference": 0.533, "mean_absolute_difference_as_percent_of_the_mean_size": 17.3, "mean_absolute_difference_in_changes_between_members_as_percent_of_their_mean_size": 27.1}, "HSE06-D3 against r²SCAN+rVV10": {"on_each_member's_sign": {"agree": 3, "disagree": 0}, "on_each_pair's_order": {"agree": 3, "disagree": 0}, "mean_difference": -0.163, "mean_absolute_difference_as_percent_of_the_mean_size": 5.3, "mean_absolute_difference_in_changes_between_members_as_percent_of_their_mean_size": 17.1}, "ωB97M-V against r²SCAN+rVV10": {"on_each_member's_sign": {"agree": 3, "disagree": 0}, "on_each_pair's_order": {"agree": 3, "disagree": 0}, "mean_difference": -0.0167, "mean_absolute_difference_as_percent_of_the_mean_size": 0.8, "mean_absolute_difference_in_changes_between_members_as_percent_of_their_mean_size": 5.7}}}]}